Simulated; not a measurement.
{"step": "Al(Me-amd)I* → AlI* + Me-amd*", "abbreviations": {"Me-amd": "N,N'-dimethylacetamidinate, C4H9N2"}, "face": "θ-CuAl₂(001)", "method": "r²SCAN+rVV10 single points in two plane-wave PAW programs, our DFT code and VASP 6.6.1 (at 600 eV, mostly on its GW or hard potentials, with real-space projectors and from a rough start in RPBE), on a saddle and the minima on its two sides, as rev-vdW-DF2 made them from a learned potential's path. They share the slab of 88 atoms, the k-mesh and the smearing. Both values are without spin, so that they can be compared. rev-vdW-DF2 found no moment at the saddle, though r²SCAN may have a lower, magnetic state. The minima needn't be the lowest states of the reactants and products, and a star marks what is adsorbed. This tests the programs, and says nothing of the functional's own error.", "bonded": {"before": "Al to 3 Al; N to 1 Al (×2)", "top": "Al to 3 Al; N to 1 Al (×2)", "after": "Al to 4 Al and 1 Cu; N to 1 Al (×2)"}, "top_above_the_minimum_before_it_eV": {"our DFT code": 0.069, "VASP": 0.07, "difference": "0.001 eV, of values near zero"}, "top_above_the_minimum_after_it_eV": {"our DFT code": 0.348, "VASP": 0.349, "difference": "0.001 eV, 0.3% of their mean size"}, "run_times": ["r²SCAN+rVV10 single point on a slab in our DFT code, with a search for lower electronic states, 3 runs (105 atoms): 224 to 230 s each on 16 vCPUs (AMD EPYC)."]}